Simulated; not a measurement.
{"material": "amorphous Si₅₃Al₄₇ oxide", "family": "silicate, aluminate and oxynitride glasses", "design": {"Al": 47, "Mg": 0, "Sr": 0, "La": 0, "Y": 0, "Sc": 0, "Ta": 0, "Ti": 0, "nitrogen": 0}, "nominal_atomic_percent": {"Si": 19.17, "Al": 17.0, "O": 63.83}, "method": "One small cell of this glass, which a learned potential quenched from the melt. r²SCAN in the DFT code relaxed the atoms without spin, in a cell whose volume the potential had set, and HSE06 was run on the result. A gap lies between a cell's highest filled and lowest empty levels at Γ, so tail and defect states count. The formation energy is from the elements' crystals and O₂ and N₂ molecules, with no correction. The quench is many orders of magnitude faster than any real melt's, and the glass has no hydrogen or pores, so a deposited film may be denser or lighter. This composition may crystallise or unmix when it is really melted.", "check_against_measurements": "None of these values has been checked against measurements.", "atoms_in_the_cell": {"Al": 14, "O": 53, "Si": 16}, "shows_crystalline_order": false, "formation_energy_ev_per_atom": -2.989, "r2scan_gap_ev": 4.68, "hse06_gap_ev": 5.794, "relaxation": {"converged": true, "steps": 5, "energy_change_ev": -0.074, "largest_force_left_ev_per_angstrom": 0.05}, "structure_from_the_learned_potential": {"cubic_cell_side_angstrom": 10.41, "positions_angstrom": {"Al": [[3.383, 10.175, 0.781], [8.266, 1.213, 5.81], [7.619, 7.387, 1.811], [4.35, 9.861, 5.672], [9.972, 9.723, 7.057], [2.765, 0.042, 7.866], [9.168, 7.198, 5.536], [5.571, 8.566, 2.819], [1.999, 2.465, 2.554], [0.566, 8.208, 3.081], [9.923, 4.765, 9.595], [8.655, 9.521, 3.871], [0.545, 9.355, 9.432], [4.942, 6.675, 0.199]], "O": [[2.631, 6.632, 6.381], [7.931, 0.956, 4.012], [9.938, 3.543, 8.324], [1.852, 8.144, 4.25], [10.115, 9.844, 2.774], [5.905, 1.732, 2.43], [5.356, 8.699, 6.902], [2.8, 9.252, 6.371], [5.769, 7.242, 1.665], [0.805, 7.074, 1.789], [9.503, 7.876, 3.976], [0.28, 8.048, 6.371], [4.454, 0.51, 4.318], [3.162, 6.253, 0.601], [7.739, 3.351, 2.715], [8.424, 1.033, 1.515], [8.92, 9.907, 5.619], [0.472, 1.867, 2.094], [7.318, 8.809, 2.911], [4.143, 5.142, 8.03], [1.057, 4.443, 5.37], [5.423, 2.735, 8.549], [2.639, 8.756, 1.419], [3.497, 4.08, 5.842], [8.356, 7.962, 0.381], [9.168, 6.203, 8.926], [8.098, 5.908, 2.453], [3.249, 1.244, 1.933], [9.136, 5.5, 5.611], [4.867, 9.882, 1.894], [6.729, 1.436, 6.586], [7.47, 7.587, 5.711], [5.178, 6.157, 5.885], [2.369, 4.02, 1.913], [5.615, 5.154, 10.063], [1.177, 4.979, 10.03], [1.055, 10.174, 7.95], [1.424, 7.898, 9.694], [4.822, 8.098, 9.564], [2.275, 2.346, 4.252], [9.422, 2.875, 5.683], [9.959, 4.289, 3.326], [9.451, 1.109, 7.286], [6.031, 0.018, 8.731], [5.118, 8.416, 4.541], [7.127, 7.889, 8.49], [3.185, 0.066, 9.534], [9.433, 8.878, 8.58], [0.172, 0.023, 0.263], [9.176, 4.249, 0.669], [4.228, 0.756, 7.044], [1.456, 2.354, 6.792], [3.49, 3.671, 10.04]], "Si": [[4.622, 0.865, 2.79], [3.811, 5.519, 6.514], [2.467, 4.638, 0.458], [10.028, 0.633, 1.61], [8.548, 7.628, 9.241], [1.936, 7.47, 0.73], [4.763, 4.124, 9.144], [7.513, 1.782, 2.641], [9.93, 4.324, 4.923], [8.777, 4.494, 2.186], [5.909, 7.57, 5.76], [5.649, 1.314, 7.759], [5.824, 8.813, 8.541], [2.134, 3.251, 5.543], [10.256, 2.523, 7.181], [1.865, 7.963, 5.836]]}}, "structure_relaxed_by_dft": {"cubic_cell_side_angstrom": 10.41, "positions_angstrom": {"Al": [[3.368, 10.174, 0.781], [8.284, 1.226, 5.796], [7.61, 7.368, 1.815], [4.356, 9.856, 5.671], [9.957, 9.731, 7.07], [2.757, 0.058, 7.869], [9.155, 7.181, 5.529], [5.565, 8.562, 2.812], [1.99, 2.48, 2.555], [0.557, 8.175, 3.074], [9.931, 4.774, 9.583], [8.662, 9.51, 3.87], [0.567, 9.354, 9.44], [4.937, 6.66, 0.197]], "O": [[2.63, 6.637, 6.395], [7.944, 0.954, 4.002], [9.939, 3.558, 8.305], [1.837, 8.096, 4.254], [10.113, 9.824, 2.774], [5.921, 1.722, 2.414], [5.349, 8.706, 6.908], [2.789, 9.263, 6.364], [5.757, 7.241, 1.665], [0.782, 7.069, 1.76], [9.489, 7.853, 3.971], [0.268, 8.056, 6.374], [4.483, 0.51, 4.316], [3.161, 6.246, 0.599], [7.758, 3.334, 2.698], [8.436, 1.007, 1.51], [8.916, 9.9, 5.623], [0.468, 1.856, 2.116], [7.31, 8.794, 2.922], [4.135, 5.144, 8.048], [1.032, 4.459, 5.38], [5.419, 2.74, 8.539], [2.638, 8.749, 1.42], [3.485, 4.086, 5.848], [8.357, 7.955, 0.397], [9.181, 6.224, 8.925], [8.069, 5.888, 2.456], [3.264, 1.256, 1.944], [9.11, 5.49, 5.628], [4.861, 9.881, 1.896], [6.737, 1.427, 6.584], [7.459, 7.598, 5.707], [5.175, 6.155, 5.906], [2.328, 4.034, 1.911], [5.646, 5.159, 10.05], [1.194, 4.988, 10.003], [1.053, 10.173, 7.949], [1.438, 7.897, 9.681], [4.837, 8.093, 9.568], [2.28, 2.363, 4.256], [9.424, 2.87, 5.669], [9.954, 4.313, 3.321], [9.456, 1.117, 7.28], [6.026, 0.023, 8.732], [5.11, 8.415, 4.548], [7.145, 7.898, 8.482], [3.164, 0.097, 9.537], [9.439, 8.901, 8.607], [0.236, 0.01, 0.291], [9.2, 4.258, 0.665], [4.227, 0.76, 7.041], [1.454, 2.365, 6.78], [3.509, 3.673, 10.063]], "Si": [[4.636, 0.861, 2.784], [3.806, 5.518, 6.532], [2.461, 4.631, 0.449], [10.034, 0.618, 1.616], [8.557, 7.639, 9.252], [1.937, 7.462, 0.722], [4.77, 4.13, 9.159], [7.53, 1.773, 2.623], [9.904, 4.332, 4.917], [8.782, 4.493, 2.173], [5.9, 7.574, 5.766], [5.658, 1.323, 7.76], [5.838, 8.819, 8.549], [2.118, 3.275, 5.536], [10.255, 2.536, 7.173], [1.853, 7.956, 5.841]]}}, "run_times": ["a learned potential's quench at 7 K/ps in LAMMPS, 4 melts to a run, 4 runs (398 to 401 atoms): 3,450 to 4,175 s each on 4 vCPUs (AMD EPYC).", "a learned potential's quench of 6 small cells in LAMMPS (80 atoms): 237 s on 4 vCPUs (AMD EPYC).", "r²SCAN relaxation, 6 runs (80 to 83 atoms): 13 to 24 s each on 16 vCPUs (AMD EPYC, Intel Xeon).", "r²SCAN single point, 6 runs (80 to 83 atoms): 5 to 9 s each on 16 vCPUs (AMD EPYC, Intel Xeon).", "HSE06 single point, 6 runs (80 to 83 atoms): 13 to 21 s each on 16 vCPUs (AMD EPYC, Intel Xeon)."]}